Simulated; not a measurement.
{"formula": "Zr4Mn3Rh", "space_group": "Pmmm", "property": "magnetocrystalline anisotropy and orbital moments", "method": {"name": "r²SCAN with spin–orbit coupling, in the projected form, by second variation, summed by tetrahedra", "program": "dft", "known_error": "On 20 ferromagnetic metals in our tests, given their measured structures and orders, it had the measured easy direction for 16 and the anisotropy constant within a factor of two for 10, but another order can reverse its sign. r²SCAN has no unique form for spins that can tilt. On 60 random magnets with small cells, in the DFT code but with smearing, older PAW data and coarser k-meshes, the spin–orbit part in its multicollinear form, which we trust less, differed from the projected form's by a median of 21%, and had the other sign for 6. In the projected form, second variation came within 10% of self-consistent runs for 56 of the 58 of those that had both."}, "notes": ["The anisotropy field is 2K/M, the magnetic hardness is √(K/μ₀M²), and the bound on the energy product is for a coercivity as large as that field.", "The anisotropy is for 0 K, and includes the dipolar energy. We haven't tested the orbital moments against measurements.", "An element's sites are numbered as they come in the structure.", "The remaining notes are on the crystal's structure and ground state.", "r²SCAN can give a metal moments that are too large, or that the real one lacks, and can choose the wrong order.", "r²SCAN's large moments on Mn made several metals' volumes over 5% too large in our tests."], "structure": {"cell": {"a": 3.259, "b": 4.701, "c": 9.527}, "sites": [["Zr", "1a", 0, 0, 0], ["Zr", "1c", 0, 0, 0.5], ["Zr", "2r", 0, 0.5, 0.2538], ["Mn", "1f", 0.5, 0.5, 0], ["Mn", "2s", 0.5, 0, 0.2474], ["Rh", "1h", 0.5, 0.5, 0.5]], "relaxed_in": "r²SCAN", "starting_structure": "a guess, made by putting other elements into a known structure and scaling its cell"}, "values": {"anisotropy_constant_MJ_per_m3": 0.25, "anisotropy_energy_meV_per_magnetic_atom": 0.076, "easy_axis": "c", "hard_axis": "a", "direction_is_clear_of_the_k_point_error": true, "anisotropy_field_T": 1.1, "magnetic_hardness_parameter": 0.97, "bound_on_the_energy_product_kJ_per_m3": 66, "spin_magnetisation_T": 0.58, "orbital_moments_μB": {"spins along c": {"Zr1": -0.024, "Zr2": -0.012, "Zr3": -0.024, "Mn1": -0.005, "Mn2": -0.009, "Rh": 0.02}, "spins along b": {"Zr1": -0.024, "Zr2": -0.022, "Zr3": -0.02, "Mn1": 0.0, "Mn2": -0.008, "Rh": 0.019}}}, "ground_state": {"method": "r²SCAN", "program": "dft", "energy_above_hull_meV_per_atom": 115, "magnetic_order": "ferrimagnetic"}, "notes_on_the_results": {"notes": ["Spin–orbit coupling is added to the collinear state by second variation. In r²SCAN the spin moments within atomic spheres are Zr1 −0.58, Zr2 −0.36, Zr3 −0.53, Mn1 3.47, Mn2 3.44, Rh 0.24 μB. The magnetic atoms are taken to be those of Mn1 and Mn2.", "The easiest direction is c. Spins along b cost 0.076 meV per magnetic atom more, and along a, the hardest, 0.206. The barrier between the first two is K = 0.250 MJ/m³, to within about 0.045 from the k-points and how they are summed.", "In meV per magnetic atom, the energy along b less that along c is made of +0.090 from spin–orbit coupling in second variation with smearing, −0.012 from removing the smearing and −0.002 from the dipolar fields between the atoms (without a sample's shape). Half the change in each element's spin–orbit energy is Zr +0.104, Mn −0.017, Rh +0.002. That splits what two elements cause together equally between them, and would add up to the first part if second order were exact.", "Orbital moments are means over a site's atoms, projected on orthogonalised (Löwdin) atomic orbitals, in second variation, and positive where parallel to the atom's spin.", "The dipolar part is summed over the spin density of the run without spin–orbit coupling. It leaves out each atom's field on itself, taking an atom to be all the points that lie nearest to it.", "In its projected form, r²SCAN sees the spin density only along the direction that is being tested, so a tilt of the spins away from that direction has no exchange field.", "The finest k-mesh has 2,048 points. The directions' energies are summed on it by tetrahedra, which have no smearing but converge more slowly with the k-mesh. The density, the spin and orbital moments and the elements' shares have a Gaussian smearing of 0.1 eV. The PAW data and the cutoff, of 528 eV, are the defaults of the DFT code."]}, "run_times": {"this_property": ["r²SCAN single point (8 atoms, 256 k-points, spin-polarised): 66 s on 4 vCPUs (Intel Xeon).", "NumPy and SciPy, dipolar sum over the spin density: 8 s on 4 vCPUs (Intel Xeon).", "r²SCAN single point with force-theorem magnetic anisotropy, continued from the converged state, 2 runs (8 atoms, 256 k-points, spin-polarised): 2.7 min and 8.6 min (2,048-point k-mesh for the non-self-consistent bands) on 4 vCPUs (Intel Xeon).", "Together these used 50 vCPU-minutes."]}}